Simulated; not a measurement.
{"formula": "FrEuCl3", "space_group": "P4/mbm", "property": "Bader charges", "method": {"name": "r²SCAN+rVV10, with Bader's analysis of the density", "program": "our DFT code", "known_error": "In our tests on over 100 crystals, our DFT code's and VASP's mean charges of an element differed by 0.01 e in the median, and by about 0.3 e at most, in perchlorates, where our DFT code's match a calculation with all the electrons."}, "notes": ["A Bader charge is not an oxidation state: in a salt it's usually smaller, and in an alloy it also counts how the atoms share the space.", "Our own script averages the atoms' charges, and gives any maximum of the density on a bond between two like atoms of a non-metal or metalloid to those atoms.", "The values leave out spin–orbit coupling.", "The remaining notes are on the crystal's structure and ground state.", "Nearly all the compounds of Fr from which the hull is built are copies of like elements' compounds, so a missing competing phase is likelier than usual.", "r²SCAN can make the volume of a compound of divalent Eu 5% too small.", "r²SCAN puts europium's filled 4f states too high, so the real gap may be much wider than r²SCAN's.", "With spin–orbit coupling a gap in r²SCAN+rVV10 is usually too narrow, so it needn't be nearer the real one than the gap without.", "r²SCAN+rVV10 can choose the wrong magnetic order, or give one to a crystal that really has none."], "structure": {"cell": {"a": 7.832, "c": 5.655}, "sites": [["Fr", "2c", 0, 0.5, 0.5], ["Eu", "2a", 0, 0, 0], ["Cl", "2b", 0, 0, 0.5], ["Cl", "4g", 0.2066, 0.7066, 0]], "relaxed_in": "r²SCAN+rVV10", "starting_structure": "a guess, made by putting other elements into another crystal's structure, with its cell estimated from like compounds, by learned potentials and a fit to DFT's volumes"}, "values": {"mean_charges_e": {"Fr": 0.89, "Eu": 1.58, "Cl": -0.82}, "mean_basin_volumes_Å3": {"Fr": 45.2, "Eu": 19.8, "Cl": 35.9}}, "ground_state": {"method": "r²SCAN+rVV10", "program": "our DFT code", "energy_above_hull_meV_per_atom": 0, "magnetic_order": "ferromagnetic"}, "run_times": {"this_property": ["Our DFT code, r²SCAN+rVV10 single point with Bader charges (10 atoms, 128 k-points, spin-polarised): 2.3 min on 4 vCPUs (Intel Xeon)."]}}